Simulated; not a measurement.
{"formula": "CuCmOS", "space_group": "P4/nmm", "property": "altermagnetism and spin splitting", "method": {"name": "r²SCAN", "program": "dft", "known_error": "Its classing of a given order agreed with a second analysis for all 137 antiferromagnets in our tests, so it is as sure as the calculated order and structure."}, "notes": ["In the calculated order, spins are opposed in half of the Cm–Cm pairs at 3.70 Å and in all at 3.88 Å. The real crystal's pattern can be another.", "The values leave out spin–orbit coupling.", "The remaining notes are on the crystal's structure and ground state.", "Nearly all the compounds of Cm from which the hull is built are copies of like elements' compounds, so a missing competing phase is likelier than usual.", "The gap in r²SCAN is typically 20 to 30% too narrow, by our tests.", "r²SCAN can choose the wrong magnetic order, or give one to a crystal that really has none."], "values": {"is_altermagnet": false, "largest_spin_moment_within_a_sphere_μB": 6.31}, "structure": {"origin_choice": 2, "cell": {"a": 3.877, "c": 8.43}, "sites": [["Cu", "2a", 0.75, 0.25, 0], ["Cm", "2c", 0.25, 0.25, 0.3528], ["O", "2b", 0.75, 0.25, 0.5], ["S", "2c", 0.25, 0.25, 0.8329]], "relaxed_in": "r²SCAN", "starting_structure": "a guess, made by putting other elements into another crystal's structure, with its cell estimated from like compounds, by learned potentials and a fit to DFT's volumes"}, "ground_state": {"method": "r²SCAN", "program": "dft", "energy_above_hull_meV_per_atom": 4, "magnetic_order": "antiferromagnetic"}, "notes_on_the_results": {"notes": ["It isn't an altermagnet, since a translation takes one spin's atoms to the other's, which makes the two spins' bands the same at every k-point. None of the orders that were searched is one."]}}